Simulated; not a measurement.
{"series": "Diffusion of B as an interstitial along interfaces of RuAl (CsCl type)", "what_changes": "the liner or cap", "about": "These values are gathered from the members' own records, and the series may have further members that aren't given here. A pair of members is compared in the methods that have both. The methods disagree on it if two put it in opposite orders, each by more than any stated margin, and it's otherwise too close to tell if one is within that margin. Signs are counted likewise. A percentage is null where the mean size is within the margin. Agreement between methods doesn't show that they're right.", "quantities": [{"quantity": "migration barrier in the easiest direction, in eV", "methods_and_checks": ["r²SCAN forms and saddles in the DFT code, from a learned potential's search, with the other methods as single points on those structures, scaled to their own lattices. They're at 0 K, with one defect in a small periodic cell. Each migration barrier counts from the lowest state in its own cell, so an interface that binds the mover can have a higher one than the crystal and still carry more. A migration barrier leaves out the cost of forming the defect. Antisites weren't sought beside a guest, while one of the host's own defects stands for any small group that was found with that atom less or more. Guests weren't tried inside the liner or cap. This sort missed its lab check, of activation energies along wires' interfaces. Differences between liners or caps were off by 0.39 eV, or 128% of their measured size. Real liners and caps are often amorphous, and ours are crystals."], "members": [{"member": "coincidence interface of RuAl(110) with N-terminated TiN(111)", "r²SCAN": 1.82, "PBEsol": 1.99, "RPBE": 1.7}, {"member": "coincidence interface of RuAl(110) with O-terminated α-quartz SiO2(0001)", "note": "For B as an interstitial, at the interface: its lowest form also has Al and O of the clean cell over 0.7 Å from any site, as when the guest pushes an atom aside or takes its place, or the other material flexes. The relaxed hops of its routes don't pass that form, so its barriers assume equilibrium between the forms, and leaving it may take more. For B as an interstitial, at the interface: in r²SCAN, the cell without the defect is magnetic, which may be an artefact. For B as an interstitial, at the interface: the final single point at its lowest form is magnetic, which lowers it by 0.14 eV in r²SCAN, and it wasn't relaxed in that state. For B as an interstitial, at the interface: the final single point at its highest point along [1-10] is magnetic, which lowers it by 0.09 eV in r²SCAN, and it wasn't relaxed in that state. The clean interface already has Ru on sites of the crystal's Al (2.4 to 2.6 Å from the plane). Sites here are named by their atoms in the clean cell. So a guest or vacancy in such an atom's place is really on the other sublattice, and its binding includes that antisite's removal, while the other element in its place restores the crystal's order.", "r²SCAN": 1.85, "PBEsol": 1.63, "RPBE": 1.54}, {"member": "coincidence interface of RuAl(110) with Si-terminated 3C-SiC(111)", "r²SCAN": 2.36, "PBEsol": 2.48, "RPBE": 2.2}, {"member": "coincidence interface of RuAl(110) with Ta-terminated WC-type TaN(0001)", "r²SCAN": 1.92, "PBEsol": 1.88, "RPBE": 1.75}, {"member": "coincidence interface of RuAl(110) with Ti-terminated TiN(111)", "r²SCAN": 2.04, "PBEsol": 1.96, "RPBE": 1.84}], "agreement": {"margin": 0.05, "all methods": {"on_each_member's_sign": {"agree": 5, "disagree": 0}, "on_each_pair's_order": {"agree": 7, "disagree": 1, "too_close_to_tell": 2}}, "PBEsol against r²SCAN": {"on_each_member's_sign": {"agree": 5, "disagree": 0}, "on_each_pair's_order": {"agree": 7, "disagree": 1, "too_close_to_tell": 2}, "mean_difference": -0.01, "mean_absolute_difference_as_percent_of_the_mean_size": 6.3, "mean_absolute_difference_in_changes_between_members_as_percent_of_their_mean_size": 77.2}, "RPBE against r²SCAN": {"on_each_member's_sign": {"agree": 5, "disagree": 0}, "on_each_pair's_order": {"agree": 8, "disagree": 0, "too_close_to_tell": 2}, "mean_difference": -0.192, "mean_absolute_difference_as_percent_of_the_mean_size": 9.6, "mean_absolute_difference_in_changes_between_members_as_percent_of_their_mean_size": 33.1}}}, {"quantity": "segregation energy of the lowest state, in eV (negative where it's bound)", "methods_and_checks": ["r²SCAN forms and saddles in the DFT code, from a learned potential's search, with the other methods as single points on those structures, scaled to their own lattices. They're at 0 K, with one defect in a small periodic cell. Each migration barrier counts from the lowest state in its own cell, so an interface that binds the mover can have a higher one than the crystal and still carry more. A migration barrier leaves out the cost of forming the defect. Antisites weren't sought beside a guest, while one of the host's own defects stands for any small group that was found with that atom less or more. Guests weren't tried inside the liner or cap. This sort missed its lab check, of activation energies along wires' interfaces. Differences between liners or caps were off by 0.39 eV, or 128% of their measured size. Real liners and caps are often amorphous, and ours are crystals."], "members": [{"member": "coincidence interface of RuAl(110) with N-terminated TiN(111)", "r²SCAN": -0.81, "PBEsol": -1.23, "RPBE": -0.88}, {"member": "coincidence interface of RuAl(110) with O-terminated α-quartz SiO2(0001)", "note": "For B as an interstitial, at the interface: its lowest form also has Al and O of the clean cell over 0.7 Å from any site, as when the guest pushes an atom aside or takes its place, or the other material flexes. The relaxed hops of its routes don't pass that form, so its barriers assume equilibrium between the forms, and leaving it may take more. For B as an interstitial, at the interface: in r²SCAN, the cell without the defect is magnetic, which may be an artefact. For B as an interstitial, at the interface: the final single point at its lowest form is magnetic, which lowers it by 0.14 eV in r²SCAN, and it wasn't relaxed in that state. For B as an interstitial, at the interface: the final single point at its highest point along [1-10] is magnetic, which lowers it by 0.09 eV in r²SCAN, and it wasn't relaxed in that state. The clean interface already has Ru on sites of the crystal's Al (2.4 to 2.6 Å from the plane). Sites here are named by their atoms in the clean cell. So a guest or vacancy in such an atom's place is really on the other sublattice, and its binding includes that antisite's removal, while the other element in its place restores the crystal's order.", "r²SCAN": -1.47, "PBEsol": -1.24, "RPBE": -1.14}, {"member": "coincidence interface of RuAl(110) with Si-terminated 3C-SiC(111)", "r²SCAN": -1.4, "PBEsol": -1.52, "RPBE": -1.3}, {"member": "coincidence interface of RuAl(110) with Ta-terminated WC-type TaN(0001)", "r²SCAN": -0.79, "PBEsol": -0.84, "RPBE": -0.75}, {"member": "coincidence interface of RuAl(110) with Ti-terminated TiN(111)", "r²SCAN": -1.05, "PBEsol": -1.07, "RPBE": -0.99}], "agreement": {"margin": 0.05, "all methods": {"on_each_member's_sign": {"agree": 5, "disagree": 0}, "on_each_pair's_order": {"agree": 6, "disagree": 2, "too_close_to_tell": 2}}, "PBEsol against r²SCAN": {"on_each_member's_sign": {"agree": 5, "disagree": 0}, "on_each_pair's_order": {"agree": 6, "disagree": 2, "too_close_to_tell": 2}, "mean_difference": -0.076, "mean_absolute_difference_as_percent_of_the_mean_size": 15.2, "mean_absolute_difference_in_changes_between_members_as_percent_of_their_mean_size": 71.8}, "RPBE against r²SCAN": {"on_each_member's_sign": {"agree": 5, "disagree": 0}, "on_each_pair's_order": {"agree": 8, "disagree": 1, "too_close_to_tell": 1}, "mean_difference": 0.092, "mean_absolute_difference_as_percent_of_the_mean_size": 10.9, "mean_absolute_difference_in_changes_between_members_as_percent_of_their_mean_size": 44.1}}}, {"quantity": "migration barrier in the easiest direction less the perfect crystal's, in eV"}, {"quantity": "activation energy of that mover's dilute flux in the easiest direction less the perfect crystal's, in eV (with the segregation energy counted)", "methods_and_checks": ["r²SCAN forms and saddles in the DFT code, from a learned potential's search, with the other methods as single points on those structures, scaled to their own lattices. They're at 0 K, with one defect in a small periodic cell. Each migration barrier counts from the lowest state in its own cell, so an interface that binds the mover can have a higher one than the crystal and still carry more. A migration barrier leaves out the cost of forming the defect. Antisites weren't sought beside a guest, while one of the host's own defects stands for any small group that was found with that atom less or more. Guests weren't tried inside the liner or cap. This sort missed its lab check, of activation energies along wires' interfaces. Differences between liners or caps were off by 0.39 eV, or 128% of their measured size. Real liners and caps are often amorphous, and ours are crystals."], "members": [{"member": "coincidence interface of RuAl(110) with N-terminated TiN(111)", "r²SCAN": -0.37, "PBEsol": -0.61, "RPBE": -0.47}, {"member": "coincidence interface of RuAl(110) with O-terminated α-quartz SiO2(0001)", "note": "For B as an interstitial, at the interface: its lowest form also has Al and O of the clean cell over 0.7 Å from any site, as when the guest pushes an atom aside or takes its place, or the other material flexes. The relaxed hops of its routes don't pass that form, so its barriers assume equilibrium between the forms, and leaving it may take more. For B as an interstitial, at the interface: in r²SCAN, the cell without the defect is magnetic, which may be an artefact. For B as an interstitial, at the interface: the final single point at its lowest form is magnetic, which lowers it by 0.14 eV in r²SCAN, and it wasn't relaxed in that state. For B as an interstitial, at the interface: the final single point at its highest point along [1-10] is magnetic, which lowers it by 0.09 eV in r²SCAN, and it wasn't relaxed in that state. The clean interface already has Ru on sites of the crystal's Al (2.4 to 2.6 Å from the plane). Sites here are named by their atoms in the clean cell. So a guest or vacancy in such an atom's place is really on the other sublattice, and its binding includes that antisite's removal, while the other element in its place restores the crystal's order.", "r²SCAN": -0.99, "PBEsol": -0.98, "RPBE": -0.89}, {"member": "coincidence interface of RuAl(110) with Si-terminated 3C-SiC(111)", "r²SCAN": -0.41, "PBEsol": -0.41, "RPBE": -0.39}, {"member": "coincidence interface of RuAl(110) with Ta-terminated WC-type TaN(0001)", "r²SCAN": -0.24, "PBEsol": -0.32, "RPBE": -0.3}, {"member": "coincidence interface of RuAl(110) with Ti-terminated TiN(111)", "r²SCAN": -0.38, "PBEsol": -0.49, "RPBE": -0.44}], "agreement": {"margin": 0.05, "all methods": {"on_each_member's_sign": {"agree": 5, "disagree": 0}, "on_each_pair's_order": {"agree": 7, "disagree": 0, "too_close_to_tell": 3}}, "PBEsol against r²SCAN": {"on_each_member's_sign": {"agree": 5, "disagree": 0}, "on_each_pair's_order": {"agree": 7, "disagree": 0, "too_close_to_tell": 3}, "mean_difference": -0.084, "mean_absolute_difference_as_percent_of_the_mean_size": 18.4, "mean_absolute_difference_in_changes_between_members_as_percent_of_their_mean_size": 39.6}, "RPBE against r²SCAN": {"on_each_member's_sign": {"agree": 5, "disagree": 0}, "on_each_pair's_order": {"agree": 7, "disagree": 0, "too_close_to_tell": 3}, "mean_difference": -0.02, "mean_absolute_difference_as_percent_of_the_mean_size": 14.2, "mean_absolute_difference_in_changes_between_members_as_percent_of_their_mean_size": 31.2}}}]}